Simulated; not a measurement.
{"formula": "SrLaCuGe3", "space_group": "Fmmm", "property": "Bader charges", "method": {"name": "r²SCAN, with Bader's analysis of the density", "program": "our DFT code", "known_error": "In our tests on over 100 crystals, our DFT code's and VASP's mean charges of an element differed by 0.01 e in the median, and by about 0.3 e at most, in perchlorates, where our DFT code's match a calculation with all the electrons."}, "notes": ["A Bader charge is not an oxidation state: in a salt it's usually smaller, and in an alloy it also counts how the atoms share the space.", "Our own script averages the atoms' charges, and gives any maximum of the density on a bond between two like atoms of a non-metal or metalloid to those atoms.", "Electrons between the atoms, as in an electride, count as an atom's unless the density has a maximum there."], "values": {"mean_charges_e": {"Sr": 1.37, "La": 1.48, "Cu": -0.38, "Ge": -0.82}, "mean_basin_volumes_Å3": {"Sr": 19.1, "La": 24.0, "Cu": 19.3, "Ge": 25.4}}, "structure": {"cell": {"a": 8.426, "b": 9.006, "c": 14.618}, "sites": [["Sr", "8f", 0.25, 0.25, 0.25], ["La", "8h", 0, 0.2408, 0], ["Cu", "8i", 0, 0, 0.3323], ["Ge", "8i", 0, 0, 0.1689], ["Ge", "16n", 0.2392, 0, 0.4156]], "relaxed_in": "r²SCAN", "starting_structure": "a guess, made by putting other elements into another crystal's structure, and relaxing or resizing it with learned potentials"}, "ground_state": {"method": "r²SCAN", "program": "our DFT code", "energy_above_hull_meV_per_atom": 12, "magnetic_order": "none"}, "run_times": {"this_property": ["Our DFT code, r²SCAN single point with Bader charges (12 atoms, 360 k-points): 18 s on 16 vCPUs (AMD EPYC)."]}}